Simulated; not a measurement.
{"formula": "Cs3NbOS3", "space_group": "R3m", "property": "Bader charges", "method": {"name": "r²SCAN+rVV10, with Bader's analysis of the density", "program": "our DFT code", "known_error": "In our tests on over 100 crystals, our DFT code's and VASP's mean charges of an element differed by 0.01 e in the median, and by about 0.3 e at most, in perchlorates, where our DFT code's match a calculation with all the electrons."}, "notes": ["A Bader charge is not an oxidation state: in a salt it's usually smaller, and in an alloy it also counts how the atoms share the space.", "Our own script averages the atoms' charges, and gives any maximum of the density on a bond between two like atoms of a non-metal or metalloid to those atoms.", "The remaining notes are on the crystal's structure and ground state.", "The gap in r²SCAN+rVV10 is typically 20 to 30% too narrow, by our tests."], "values": {"mean_charges_e": {"Cs": 0.82, "Nb": 2.15, "O": -1.14, "S": -1.16}, "mean_basin_volumes_Å3": {"Cs": 37.8, "Nb": 14.0, "O": 18.4, "S": 38.1}}, "structure": {"cell": {"a": 11.273, "c": 7.121}, "sites": [["Cs", "9b", 0.1381, 0.8619, 0], ["Nb", "3a", 0, 0, 0.5943], ["O", "3a", 0, 0, 0.8443], ["S", "9b", 0.1134, 0.8866, 0.4992]], "relaxed_in": "r²SCAN+rVV10", "starting_structure": "a guess, made by putting other elements into another crystal's structure, and relaxing or resizing it with learned potentials"}, "ground_state": {"method": "r²SCAN+rVV10", "program": "our DFT code", "energy_above_hull_meV_per_atom": 0, "magnetic_order": "none"}, "run_times": {"this_property": ["Our DFT code, r²SCAN+rVV10 single point with Bader charges (8 atoms, 175 k-points): 35 s on 4 vCPUs (Intel Xeon)."]}}